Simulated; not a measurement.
{"material": "Fm-3m PbSe(100) on P-3m1 SnS₂(0001)", "family": "junctions of semiconductors and insulators", "design": {"substrate": "SnS2", "film": "PbSe", "fit": 1}, "method": "One abrupt interface between two stoichiometric slabs in vacuum, at 0 K, with the film strained to the substrate. Indices are on the axes of each space group's standard setting. Each crystal was relaxed beforehand in r²SCAN+rVV10 in VASP. The learned potential PET-MAD ranked its faces and endings, and with D3 chose the arrangement, and but for magnetic metals and some other magnets set the film's thinning and inner displacements and each slab's far face, which DFT holds as they are. r²SCAN+rVV10 in our DFT code (PAW, 480 eV, dipole correction) relaxed up to 6 Å on each side of the interface, and the same atoms of each slab alone, for up to three pairs of endings. The values are those of the pair with the highest work of separation less the cost of its two cuts, which is the potential's less what the bare slabs gain in DFT. Band edges are those of the unstrained bulk crystals in HSE06, plus any spin–orbit shift, lined up by the atoms' potentials in each slab's middle, and followed to the interface along any field there. The spin–orbit shifts of PbSe are HSE06's own, on that build. They're how far the whole zone's edges move, against the mean potential, when the coupling is turned on. The spin–orbit shifts of SnS₂ are from r²SCAN in VASP.", "check_against_measurements": {"summary": "The valence offsets were compared with published measurements on 103 pairs, whatever face was measured, and the conduction offsets on 40, many of them derived from measured gaps. They were 0.91 and 0.93 eV off (root mean square). Half of the valence offsets were within 0.38 eV, but 19 missed by over 1 eV, and the worst by 3.9 eV. Sorted afterwards, those with a face that is said to be made neutral by a partly filled plane, or with a warning of a field, did no better than predicting no change, and those with a gap of over 6 eV were about 1.2 eV off. The work and the dipole are unchecked. About a fifth of the library was added after this comparison: most of its magnets, ordered alloys and semimetals, every crystal of over 24 atoms, and those with Pr, Nd or a noble gas.", "properties": {"valence offset": {"bar": "missed, with a mean error in a change of 0.92 eV, against a bar of 0.35 and 1.76 for predicting no change", "least_change_taken_as_resolved": "0.95 eV"}, "conduction offset": {"bar": "missed, with a mean error in a change of 0.70 eV, against a bar of 0.35 and 1.42 for predicting no change", "least_change_taken_as_resolved": "0.95 eV"}}}, "known_limit": "Our DFT code often warns that a k-mesh, which is shifted off Γ, lacks the crystal's symmetry. For 107 bulk crystals with that warning, the HSE06 gaps were within 0.1 eV of VASP's. Its effect on the slabs is untested.", "warnings": ["Nothing tests how far the two crystals would react in time, or whether this interface could be grown. Other faces, endings or oxygen contents can give very different values."], "caution": "Some of these results are doubtful; see the notes after them.", "substrate": {"formula": "SnS2", "space_group": "P-3m1", "lattice_lengths_A": [3.664, 3.664, 5.928], "face": "(0001)", "cells_in_the_ending": 1, "outer_planes_before_relaxing": "S, Sn at 1.5 Å, S at 2.9 Å", "on_the_relaxed_bare_face": "each element's outermost atom lies at a depth of 0.0 Å for S and 1.5 Å for Sn", "hse06_gap_eV": 2.27, "r2scan_rvv10_gap_without_spin_orbit_coupling_eV": 1.69, "spin_orbit_coupling_included": true, "bare_ionisation_energy_eV": 7.31, "bare_electron_affinity_eV": 5.04}, "film": {"formula": "PbSe", "space_group": "Fm-3m", "lattice_lengths_A": [6.145, 6.145, 6.145], "face": "(100)", "cells_in_the_ending": 1, "outer_planes_before_relaxing": "PbSe, PbSe at 3.1 Å", "on_the_relaxed_bare_face": "each element's outermost atom lies at a depth of 0.0 Å for Se and 0.1 Å for Pb", "note": "The lattice lengths are the unstrained crystal's, and the bare levels the strained film's.", "hse06_gap_eV": 0.15, "r2scan_rvv10_gap_without_spin_orbit_coupling_eV": 0.57, "spin_orbit_coupling_included": true, "bare_ionisation_energy_eV": 4.56, "bare_electron_affinity_eV": 4.41}, "fit": "3 cells of PbSe(100) on 5 of SnS₂(0001), with [001] along [1-100], in 58.1 Å² and 108 atoms; the film is strained by +3.3% and −0.6% in the plane and −0.1% along its normal", "values": {"valence_offset_eV": 2.23, "conduction_offset_eV": 0.11, "work_of_separation_J_per_m2": 0.35, "shortest_distance_across_A": 3.43, "interface_dipole_eV": -0.52, "alignment": "between types I and II, as the two conduction edges are nearly level"}, "standard_errors": {"valence_offset_eV": 0.2, "conduction_offset_eV": 0.2, "interface_dipole_eV": 0.2}, "definitions": {"valence_offset_eV": "The film's valence edge less the substrate's.", "conduction_offset_eV": "The film's conduction edge less the substrate's.", "work_of_separation_J_per_m2": "The energy to part the interface into two relaxed slabs, with the film still strained.", "shortest_distance_across_A": "The shortest distance between an atom of the substrate and one of the film.", "interface_dipole_eV": "How far joining raises the film's levels against the substrate's, from where a common vacuum level puts them.", "standard_errors": "Rough allowances for tied endings, a field in a slab, charge in r²SCAN's bands or a semimetal's gap on the k-mesh. They aren't statistical, and leave out the method's own error."}, "search": ["the learned potential PET-MAD, with D3's dispersion, relaxed 32 placings, and has a work of separation of 0.49 J/m² for this one", "SnS₂ ends, before relaxing and in one cell of its face, in S, Sn at 1.5 Å, S at 2.9 Å", "PbSe ends, before relaxing and in one cell of its face, in PbSe, PbSe at 3.1 Å"], "other_endings": [], "bonding": "shortest distance across 3.43 Å (Pb–S, the film's atom first); contacts within 1.17 times their covalent radii and 0.7 Å of both atoms' shortest: none", "structure": {"cell_A": [[0.0, 6.346, 0.0], [-9.16, -3.173, 0.0], [0.0, 0.0, 60.48]], "symbols": "S Sn S S Sn S S Sn S S Sn S S Sn S S Sn S S Sn S S Sn S S Sn S S Sn S S Sn S S Sn S S Sn S S Sn S S Sn S S Sn S S Sn S S Sn S S Sn S S Sn S Pb Se Pb Se Pb Se Pb Se Pb Se Pb Se Pb Se Pb Se Pb Se Pb Se Pb Se Pb Se Pb Se Pb Se Pb Se Pb Se Pb Se Pb Se Pb Se Pb Se Pb Se Pb Se Pb Se Pb Se", "substrate_atoms": 60, "positions_from_the_learned_potential_A": [[-5.49, 1.06, 7.64], [-7.33, 0.0, 9.11], [-7.33, 2.12, 10.57], [-5.5, 1.06, 13.57], [-7.33, 0.0, 15.03], [-7.33, 2.12, 16.5], [-5.5, 1.06, 19.5], [-7.33, 0.0, 20.96], [-7.33, 2.12, 22.42], [-5.49, 1.02, 25.4], [-7.34, -0.03, 26.82], [-7.32, 2.06, 28.32], [-1.83, 1.06, 7.64], [-3.66, 0.0, 9.11], [-3.66, 2.12, 10.57], [-1.83, 1.06, 13.57], [-3.66, 0.0, 15.03], [-3.66, 2.12, 16.5], [-1.83, 1.06, 19.5], [-3.66, 0.0, 20.96], [-3.66, 2.12, 22.42], [-1.83, 1.05, 25.4], [-3.65, -0.02, 26.85], [-3.66, 2.1, 28.34], [-3.66, 4.23, 7.64], [-5.49, 3.18, 9.11], [-5.5, -1.05, 10.57], [-3.66, 4.23, 13.57], [-5.5, 3.17, 15.03], [-5.5, -1.06, 16.5], [-3.66, 4.23, 19.5], [-5.5, 3.17, 20.96], [-5.5, -1.06, 22.42], [-3.65, 4.22, 25.4], [-5.49, 3.15, 26.82], [-5.5, -1.11, 28.32], [-7.33, -2.11, 7.64], [-9.16, -3.17, 9.11], [-0.0, 2.12, 10.57], [-7.33, -2.12, 13.57], [0.0, 0.0, 15.03], [0.0, 2.12, 16.5], [-7.33, -2.12, 19.5], [0.0, 0.0, 20.96], [0.0, 2.12, 22.42], [-7.34, -2.15, 25.4], [-0.01, 6.33, 26.85], [-0.01, 2.1, 28.34], [-9.16, 1.06, 7.64], [-1.83, 3.18, 9.11], [-1.83, 5.29, 10.57], [0.0, 4.23, 13.57], [-1.83, 3.17, 15.03], [-1.83, 5.29, 16.5], [0.0, 4.23, 19.5], [-1.83, 3.17, 20.96], [-1.83, 5.29, 22.42], [-0.01, 4.22, 25.4], [-1.83, 3.15, 26.85], [-1.83, 5.29, 28.34], [-4.91, 0.73, 52.8], [-4.9, 3.63, 52.84], [-4.9, 3.76, 49.94], [-4.9, 0.55, 49.93], [-4.91, 0.61, 46.74], [-4.91, 3.78, 46.74], [-4.91, 3.78, 43.67], [-4.91, 0.61, 43.67], [-4.91, 0.61, 40.61], [-4.91, 3.78, 40.61], [-4.91, 3.78, 37.54], [-4.91, 0.61, 37.54], [-4.91, 0.63, 34.34], [-4.9, 3.76, 34.37], [-4.91, 3.97, 31.38], [-4.9, 0.55, 31.51], [-1.86, 3.91, 52.8], [-1.85, 0.46, 52.84], [-1.85, 0.59, 49.94], [-1.85, 3.72, 49.93], [-1.86, 3.78, 46.74], [-1.86, 0.61, 46.74], [-1.86, 0.61, 43.67], [-1.86, 3.78, 43.67], [-1.86, 3.78, 40.61], [-1.86, 0.61, 40.61], [-1.86, 0.61, 37.54], [-1.86, 3.78, 37.54], [-1.85, 3.78, 34.34], [-1.85, 0.58, 34.36], [-1.85, 0.79, 31.39], [-1.85, 3.69, 31.51], [-7.97, -2.44, 52.8], [-7.96, 0.46, 52.84], [-7.96, 0.59, 49.94], [-7.95, -2.62, 49.93], [-7.96, -2.56, 46.74], [-7.96, 0.61, 46.74], [-7.96, 0.61, 43.67], [-7.96, -2.56, 43.67], [-7.96, -2.56, 40.61], [-7.96, 0.61, 40.61], [-7.96, 0.61, 37.54], [-7.96, -2.56, 37.54], [-7.96, -2.55, 34.34], [-7.96, 0.59, 34.37], [-7.95, 0.79, 31.38], [-7.95, -2.63, 31.51]], "relaxed_positions_A": [[-5.49, 1.06, 7.64], [-7.33, 0.0, 9.11], [-7.33, 2.12, 10.57], [-5.5, 1.06, 13.57], [-7.33, 0.0, 15.03], [-7.33, 2.12, 16.5], [-5.5, 1.06, 19.5], [-7.33, 0.0, 20.96], [-7.33, 2.12, 22.42], [-5.48, 1.03, 25.41], [-7.34, -0.02, 26.86], [-7.32, 2.07, 28.34], [-1.83, 1.06, 7.64], [-3.66, 0.0, 9.11], [-3.66, 2.12, 10.57], [-1.83, 1.06, 13.57], [-3.66, 0.0, 15.03], [-3.66, 2.12, 16.5], [-1.83, 1.06, 19.5], [-3.66, 0.0, 20.96], [-3.66, 2.12, 22.42], [-1.83, 1.05, 25.42], [-3.66, -0.01, 26.88], [-3.66, 2.1, 28.36], [-3.66, 4.23, 7.64], [-5.49, 3.18, 9.11], [-5.5, -1.05, 10.57], [-3.66, 4.23, 13.57], [-5.5, 3.17, 15.03], [-5.5, -1.06, 16.5], [-3.66, 4.23, 19.5], [-5.5, 3.17, 20.96], [-5.5, -1.06, 22.42], [-3.65, 4.22, 25.42], [-5.49, 3.16, 26.85], [-5.5, -1.1, 28.34], [-7.33, -2.11, 7.64], [-9.16, -3.17, 9.11], [-0.0, 2.12, 10.57], [-7.33, -2.12, 13.57], [0.0, 0.0, 15.03], [0.0, 2.12, 16.5], [-7.33, -2.12, 19.5], [0.0, 0.0, 20.96], [0.0, 2.12, 22.42], [-7.34, -2.14, 25.41], [-0.01, 6.33, 26.88], [-0.0, 2.11, 28.36], [-9.16, 1.06, 7.64], [-1.83, 3.18, 9.11], [-1.83, 5.29, 10.57], [0.0, 4.23, 13.57], [-1.83, 3.17, 15.03], [-1.83, 5.29, 16.5], [0.0, 4.23, 19.5], [-1.83, 3.17, 20.96], [-1.83, 5.29, 22.42], [-0.01, 4.22, 25.42], [-1.83, 3.16, 26.9], [-1.83, 5.3, 28.36], [-4.91, 0.71, 52.8], [-4.9, 3.61, 52.83], [-4.9, 3.74, 49.93], [-4.9, 0.53, 49.92], [-4.9, 0.59, 46.74], [-4.9, 3.76, 46.74], [-4.9, 3.76, 43.67], [-4.9, 0.59, 43.67], [-4.9, 0.59, 40.6], [-4.9, 3.76, 40.6], [-4.9, 3.76, 37.54], [-4.9, 0.59, 37.54], [-4.9, 0.65, 34.37], [-4.91, 3.75, 34.37], [-4.9, 3.94, 31.45], [-4.92, 0.54, 31.48], [-1.85, 3.89, 52.8], [-1.85, 0.44, 52.83], [-1.85, 0.57, 49.93], [-1.84, 3.7, 49.92], [-1.85, 3.76, 46.74], [-1.85, 0.59, 46.74], [-1.85, 0.59, 43.67], [-1.85, 3.76, 43.67], [-1.85, 3.76, 40.6], [-1.85, 0.59, 40.6], [-1.85, 0.59, 37.54], [-1.85, 3.76, 37.54], [-1.85, 3.83, 34.37], [-1.85, 0.55, 34.36], [-1.85, 0.78, 31.45], [-1.86, 3.68, 31.49], [-7.96, -2.46, 52.8], [-7.95, 0.44, 52.83], [-7.95, 0.57, 49.93], [-7.95, -2.65, 49.92], [-7.96, -2.58, 46.74], [-7.96, 0.59, 46.74], [-7.96, 0.59, 43.67], [-7.96, -2.58, 43.67], [-7.96, -2.58, 40.6], [-7.96, 0.59, 40.6], [-7.96, 0.59, 37.54], [-7.96, -2.58, 37.54], [-7.96, -2.52, 34.37], [-7.96, 0.58, 34.37], [-7.95, 0.77, 31.45], [-7.96, -2.63, 31.48]], "largest_force_eV_per_A": 0.008}, "notes_on_the_results": {"warnings": ["Spin–orbit coupling may close or invert PbSe's gap, so its edges may be out by a few tenths of an eV.", "In r²SCAN's narrower gaps the two crystals' bands overlap, so charge that passes between them may make the offsets too small.", "The comparison with measurements had no search of the whole zone, and took every spin–orbit shift from r²SCAN, so it doesn't test how the edges of PbSe are found here."]}, "run_times": ["structure search with the learned potential PET-MAD and D3 (108 atoms): 135 s on 16 vCPUs (AMD EPYC).", "r²SCAN+rVV10 potentials and edges of a bulk crystal in our DFT code, 2 runs (2 to 3 atoms): 4 s each on 16 vCPUs (AMD EPYC).", "HSE06 band edges of a bulk crystal in our DFT code, 2 runs (2 to 3 atoms): 6 to 7 s each on 16 vCPUs (AMD EPYC, Intel Xeon).", "r²SCAN+rVV10 relaxation of a slab in our DFT code, 3 runs (48 to 108 atoms): 40 to 512 s each on 16 vCPUs (AMD EPYC, Intel Xeon).", "r²SCAN+rVV10 single point of a slab in our DFT code, 3 runs (48 to 108 atoms): 24 to 345 s each on 16 vCPUs (AMD EPYC, Intel Xeon).", "HSE06 band edges of SnS₂, at listed points and over the zone, in our DFT code (3 atoms): 11 s on 16 vCPUs (AMD EPYC).", "HSE06 band edges of PbSe, at listed points and over the zone, in our DFT code (2 atoms): 9 s on 16 vCPUs (Intel Xeon).", "HSE06 band edges of PbSe over the zone, without and with spin–orbit coupling, each started from r²SCAN, in our DFT code (2 atoms): 41 s on 16 vCPUs (Intel Xeon)."]}